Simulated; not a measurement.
{"formula": "Sr8Rh3TaO16", "space_group": "I-4", "property": "orbital make-up of the electronic states", "method": {"name": "r²SCAN, with Löwdin's projections of the states", "program": "our DFT code", "known_error": "In our tests on 61 crystals, our DFT code and VASP agreed within 0.05 eV on a centre and 1 point on a share nine times in ten, but another choice of orbitals often changes a share by 10 to 60% of itself, and typically moves a centre by 0.1 eV, or by 0.3 for an early metal's d and 0.7 for a metal's p."}, "notes": ["Our DFT code projects the states on free atoms' orbitals, made orthogonal by Löwdin's method, and our own script averages over energy, so counts and shares are approximate.", "A shell's centre is the mean energy of the middle 80% of its filled states, over all its element's atoms, and its marks are the means around their 10% and 90% points. Its count includes its share of the bonds, so a formally empty shell has one too.", "What a shell has below the lowest energy that is counted, as in the 2s bands of N, O and F, is left out, so its count can be short.", "Energies are from the Fermi level, and states are counted down to −12 eV. A shell may have gaps between its marks, so its centre is a mean and needn't be a level. Weight in a distant band can pull a mark far out, and the centre too.", "Densities of states are of both spins, and are converged to about 5%, except beside narrow peaks and in dips. Those at the Fermi level are averaged over about 0.1 eV, so beside a steep edge they take in its tail.", "The rest of the states lies in shells that aren't named, such as most elements' outer s, or in no orbital, as between the atoms. Most metals' empty p shells aren't projected on, so their neighbours' counts and shares take in part of that weight.", "The empty d shell of Sr is projected on for the shares, and not for the counts.", "The d shell of Sr is wide enough to take in part of the neighbours' states, so its weight at the Fermi level can be too high.", "These states are calculated without spin–orbit coupling, which would split Ta 5d.", "The remaining notes are on the crystal's structure and ground state.", "Without a U, r²SCAN can turn an insulating oxide or halide with moments into a metal.", "The magnetic orders were compared without spin–orbit coupling, which is strong on Rh, and can change which is lowest.", "r²SCAN can give a metal moments that are too large, or that the real one lacks, and can choose the wrong order."], "caution": "The crystal's structure or ground state is in some doubt; see the notes after the results.", "structure": {"cell": {"a": 5.515, "c": 25.585}, "sites": [["Sr", "4e", 0, 0, 0.1753], ["Sr", "4e", 0, 0, 0.3247], ["Sr", "4f", 0, 0.5, 0.0734], ["Sr", "4f", 0, 0.5, 0.5721], ["Rh", "2a", 0, 0, 0], ["Rh", "2b", 0, 0, 0.5], ["Rh", "2c", 0, 0.5, 0.25], ["Ta", "2d", 0, 0.5, 0.75], ["O", "4e", 0, 0, 0.0805], ["O", "4e", 0, 0, 0.4195], ["O", "4f", 0, 0.5, 0.1686], ["O", "4f", 0, 0.5, 0.6706], ["O", "8g", 0.2089, 0.2911, 0.0002], ["O", "8g", 0.2362, 0.2407, 0.75]], "relaxed_in": "r²SCAN", "starting_structure": "a guess, made by putting other elements into another crystal's structure, and relaxing or resizing it with learned potentials"}, "values": {"filled_shells": {"Rh 4d": {"electrons_per_atom": 7.0, "centre_eV": -3.15, "lower_mark_eV": -6.3, "upper_mark_eV": -0.2}, "Ta 5d": {"electrons_per_atom": 2.5, "centre_eV": -5.13, "lower_mark_eV": -6.8, "upper_mark_eV": -2.8}, "O 2p": {"electrons_per_atom": 5.1, "centre_eV": -3.17, "lower_mark_eV": -5.8, "upper_mark_eV": -1.3}}, "states_at_the_fermi_level_per_eV_per_atom": 0.24, "mean_states_per_eV_per_atom_in_ranges_from_the_fermi_level": {"−1.5 to 0 eV": 0.39, "−0.3 to 0 eV": 0.75, "0 to 0.3 eV": 0.14, "0 to 1.5 eV": 0.076}, "shares_at_the_fermi_level_percent": {"Rh 4d": 57, "O 2p": 37, "Sr 4d": 3, "the rest": 2}, "states_at_the_fermi_level_per_eV_per_atom_of_its_element": {"Sr 4d": 0.026, "Rh 4d": 1.25, "Ta 5d": 0.019, "O 2p": 0.15}}, "ground_state": {"method": "r²SCAN", "program": "our DFT code", "energy_above_hull_meV_per_atom": 2, "magnetic_order": "ferromagnetic", "kind_of_order_is_decided_in_this_method": false}, "notes_on_the_results": {"notes": ["Within 1.5 eV of the Fermi level the density of states, per eV and atom and averaged over about 0.1 eV, is highest (0.93) at −0.20 eV. It stays above half of that from −0.58 to −0.08 eV. Within 1.5 eV of the Fermi level it is lowest (0.012) at +0.70 eV.", "The remaining notes are on the crystal's structure and ground state.", "The magnetic order is undecided, since the lowest states are too close to rank with confidence."]}, "run_times": {"this_property": ["Our DFT code, r²SCAN single point with density of states, 4 runs (28 atoms, 12×12×12 k-mesh for the density of states, spin-polarised): from 8.9 min (7×7×7 k-mesh) to 24 min (10×10×10 k-mesh) on 16 vCPUs (AMD EPYC), summing to 66 min.", "Of these, the runs added for the analysis of the shells (methods run: r²SCAN) used 8.8 vCPU-hours.", "Of these, the runs added for the analysis of the Fermi level (methods run: r²SCAN) used 8.8 vCPU-hours.", "A calculation may also rest on runs that weren't added for it."]}}